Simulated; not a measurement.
{"title": "N dissolved in Ni, between its sites and at its vacancies", "series": ["Light impurities in Ni, at vacancies", "Light impurities in Ni, between the sites", "N in elemental metals, at vacancies", "N in elemental metals, between the sites"], "method": "Plane-wave PAW DFT in VASP 6.6.1, in a neutral periodic cell of the ideal crystal, of fixed size, with no spin–orbit coupling. The crystal is treated as wholly ferromagnetic, even above its Curie point, and RPBE leads since r²SCAN overstates such metals' magnetism. No other magnetic order was tried. The learned potentials PET-OMat-S 1.0 and PET-MAD-S 1.6 proposed structures and shaped the optimiser's steps, and give none of the values. RPBE relaxed them with quicker settings: a coarse 2×2×2 k-mesh, a smearing of 0.2 eV, a cutoff of 400 eV, and softer PAW datasets, some with fewer semicore shells. Those also gave the guest's force constants, by central differences with the host held still. Its final energies are single points at 500 eV, with the recommended or harder datasets, on a 6×6×6 mesh in the coarse mesh's density (Harris's energy), extrapolated from a smearing of 0.1 eV to none. For those each structure was given any symmetry that it had within 0.1 Å, and stretched to those datasets' lattice, which was relaxed at 800 eV. r²SCAN and PBEsol gave single points at those structures on the coarse mesh, stretched to each one's own lattice, and take RPBE's correction for the mesh and its force constants. Each relaxed its own gases and elements.", "search": "Each potential relaxed the guest from starts all over the crystal and within 2.8 Å of each vacancy, and shook the lowest forms. RPBE screened the unlike low ones by single points, and relaxed the likeliest. A lower form can be missed, and the guest meets no other defect or guest. Twenty random cases were searched again, harder and from another seed but with the same potentials. They gave no lower interstitial, and one trap that was 0.04 eV lower. ", "definitions": "A solution energy is that of putting one guest atom in the crystal, in the lowest form found, and is positive where that costs energy. It's static unless it has the zero-point energies, of the guest and the gas alone. At a vacancy the guest may take the empty site or lie beside it, and the removed atom joins the host. A binding energy is that gained when an interstitial guest meets a vacancy that is already there. A solubility is the guests per host atom in equilibrium with 1 bar of each named gas, for an ideal gas and guests that don't meet. Above about −2 it only says how far the guest's activity must fall for the solution to be dilute, and any compound that the guest forms with the host would cap it. Values at a temperature count the guest's own harmonic vibrations and its equivalent places, but not the host's vibrations, expansion, melting or changes of phase, which can be worth a decade or two. A relaxation volume is the defect's swelling of the crystal at a fixed shape: the rise in the cell's pressure times its volume, over the bulk modulus for an even scaling of the perfect crystal. A free crystal's can differ much where the crystal is anisotropic or its atoms shift under pressure, and a small one even in sign. The strain energy is roughly what the even swelling would release, and hasn't been taken off.", "known_errors": "The main method was set against measurements of B, C, N or O in metals, few of which are the metals of chips: 4 heats of solution were off by 35% on average (0.32 eV, at worst 0.76, and 1 too high), and their changes between hosts by 29%, with the right sign in 3 of the 3 large ones; 3 heats of solution under −2 eV were off by 3% on average (0.18 eV, at worst 0.25, and 2 too high), and their changes between hosts by 15%, with the right sign in 2 of the 2 large ones; 3 solubilities were off by 1.6 decades on average (at worst 1.6, and 1 too high). That missed our marks for the heats of solution. Any other quantity here is unchecked. In tests, a still finer mesh moved solution and binding energies by up to 0.07 eV (6%) in eight cases, harder datasets at 600 eV by up to 0.04 eV (1%) in six, and a self-consistent density moved five solution energies by up to 0.03 eV (1%). Seventeen metals' vacancies were within 3% of a second program's. The fine mesh's own correction can be 0.6 eV (20 to 60%), so the other methods, which borrow it, aren't wholly independent. The cell's size wasn't tested. Relaxation volumes come from the coarse mesh, and were up to 12% off for five interstitials, and probably about 20% for copper's vacancy, though one doubtful test gave 50%.", "host": {"name": "Ni", "structure": "face-centred cubic", "space_group": "Fm-3m (225)", "RPBE lattice constants, Å": [3.554, 3.554, 3.554], "RPBE bulk modulus, under a uniform stretch with no relaxation, GPa": 175, "supercell": "108 sites, about 10 Å or more from their images", "moment, μB per atom": {"RPBE": 0.66, "r²SCAN": 0.73, "PBEsol": 0.61}}, "forms": {"as an interstitial": {"solution energy, eV": {"from N₂ gas": {"static": {"RPBE": 1.12, "r²SCAN": 1.14, "PBEsol": 0.43}, "with zero-point energies": {"RPBE": 1.15, "r²SCAN": 1.16, "PBEsol": 0.46}}, "from NH₃, leaving H₂": {"static": {"RPBE": 1.94, "r²SCAN": 2.13, "PBEsol": 1.66}, "with zero-point energies": {"RPBE": 1.54, "r²SCAN": 1.71, "PBEsol": 1.25}}}, "agreement": "RPBE, r²SCAN and PBEsol put the static solution energy from N₂ gas from 0.43 to 1.14 eV, a spread of 63% of RPBE's value.", "log₁₀ of the solubility in this form": {"under N₂": {"100 °C": {"RPBE": -19.7, "r²SCAN": -20.0, "PBEsol": -10.4}, "400 °C": {"RPBE": -13.0, "r²SCAN": -13.1, "PBEsol": -7.8}, "800 °C": {"RPBE": -9.8, "r²SCAN": -9.8, "PBEsol": -6.5}}, "under NH₃ and H₂": {"100 °C": {"RPBE": -20.8, "r²SCAN": -23.2, "PBEsol": -16.9}, "400 °C": {"RPBE": -11.0, "r²SCAN": -12.3, "PBEsol": -8.9}, "800 °C": {"RPBE": -6.3, "r²SCAN": -7.1, "PBEsol": -4.9}}}, "RPBE's lowest form": {"form": "The guest lies 1.78 Å from the nearest site, which is one of Ni.", "guest's nearest atoms' distances, Å": {"Ni": [1.86, 1.86, 1.86, 1.86, 1.86, 1.86]}, "guest's Bader charge, e": -1.04, "guest's Bader volume, Å³": 7.3, "guest's moment, μB": 0.02, "change in the cell's moment, μB": -2.7, "quanta of the guest's vibrations, meV": [67, 67, 67], "relaxation volume, Å³": 7.9, "strain energy of the fixed cell, eV": 0.03, "atoms around the guest (x y z from it, Å)": "Ni 0.00 0.00 -1.86; Ni 0.00 0.00 1.86; Ni -1.86 0.00 0.00; Ni 1.86 0.00 0.00; Ni 0.00 -1.86 0.00; Ni 0.00 1.86 0.00; Ni -1.81 -1.81 -1.81; Ni -1.81 1.81 -1.81; Ni 1.81 -1.81 -1.81; Ni 1.81 1.81 -1.81; Ni -1.81 -1.81 1.81; Ni -1.81 1.81 1.81; Ni 1.81 -1.81 1.81; Ni 1.81 1.81 1.81"}}, "at a vacancy": {"lone vacancy's formation energy, eV": {"RPBE": 1.36, "r²SCAN": 1.52, "PBEsol": 1.6}, "solution energy, with the making of the vacancy, eV": {"from N₂ gas": {"static": {"RPBE": 2.08, "r²SCAN": 2.16, "PBEsol": 1.64}, "with zero-point energies": {"RPBE": 2.11, "r²SCAN": 2.18, "PBEsol": 1.66}}, "from NH₃, leaving H₂": {"static": {"RPBE": 2.9, "r²SCAN": 3.15, "PBEsol": 2.87}, "with zero-point energies": {"RPBE": 2.5, "r²SCAN": 2.73, "PBEsol": 2.46}}}, "binding energy, eV": {"static": {"RPBE": 0.39, "r²SCAN": 0.51, "PBEsol": 0.39}, "with zero-point energies": {"RPBE": 0.39, "r²SCAN": 0.51, "PBEsol": 0.39}}, "agreement": "RPBE, r²SCAN and PBEsol put the static binding energy from 0.39 to 0.51 eV, a spread of 31% of RPBE's value.", "log₁₀ of the vacancies per host atom that would trap half of the guests": {"100 °C": {"RPBE": -6.1, "r²SCAN": -7.6, "PBEsol": -6.1}, "400 °C": {"RPBE": -3.7, "r²SCAN": -4.6, "PBEsol": -3.7}, "800 °C": {"RPBE": -2.6, "r²SCAN": -3.2, "PBEsol": -2.6}}, "log₁₀ of the solubility in this form, with vacancies in equilibrium": {"under N₂": {"100 °C": {"RPBE": -32.0, "r²SCAN": -32.9, "PBEsol": -25.9}, "400 °C": {"RPBE": -19.4, "r²SCAN": -19.9, "PBEsol": -16.0}, "800 °C": {"RPBE": -13.5, "r²SCAN": -13.8, "PBEsol": -11.4}}, "under NH₃ and H₂": {"100 °C": {"RPBE": -33.0, "r²SCAN": -36.2, "PBEsol": -32.5}, "400 °C": {"RPBE": -17.4, "r²SCAN": -19.2, "PBEsol": -17.1}, "800 °C": {"RPBE": -10.0, "r²SCAN": -11.1, "PBEsol": -9.8}}}, "in RPBE": {"form": "The guest lies 1.76 Å from the nearest site, which is one of Ni. Site with no atom of its own within 0.7 Å: Ni (1.8 Å from the guest).", "guest's nearest atoms' distances, Å": {"Ni": [1.83, 1.83, 1.83, 1.83, 1.85]}, "guest's Bader charge, e": -0.95, "guest's Bader volume, Å³": 8.6, "guest's moment, μB": 0.02, "change in the cell's moment, μB": -3.0, "quanta of the guest's vibrations, meV": [53, 75, 75], "relaxation volume, Å³": 3.0, "strain energy of the fixed cell, eV": 0.0, "atoms around the guest (x y z from it, Å)": "Ni -1.83 -0.03 0.00; Ni 1.83 -0.03 0.00; Ni 0.00 -0.03 -1.83; Ni 0.00 -0.03 1.83; Ni 0.00 1.85 0.00; Ni -1.80 -1.80 -1.80; Ni 1.80 -1.80 -1.80; Ni -1.80 -1.80 1.80; Ni 1.80 -1.80 1.80; Ni -1.81 1.82 -1.81; Ni 1.81 1.82 -1.81; Ni -1.81 1.82 1.81; Ni 1.81 1.82 1.81"}}}, "run_times": ["a perfect crystal, relaxed in r²SCAN in VASP, 2 runs (1 atoms): 64 to 125 s each on 32 vCPUs (AMD EPYC).", "a perfect crystal, relaxed in PBEsol in VASP, 2 runs (1 atoms): 43 to 77 s each on 32 vCPUs (AMD EPYC, Intel Xeon).", "a perfect crystal, relaxed in RPBE in VASP, 3 runs (1 atoms): 54 to 93 s each on 32 vCPUs (AMD EPYC).", "a reference gas, relaxed in r²SCAN in VASP, with its vibrations, 3 runs (2 to 4 atoms): 197 to 542 s each on 16 vCPUs (AMD EPYC).", "a reference gas, relaxed in PBEsol in VASP, with its vibrations, 3 runs (2 to 4 atoms): 131 to 211 s each on 16 vCPUs (AMD EPYC).", "a reference gas, relaxed in RPBE in VASP, with its vibrations, 3 runs (2 to 4 atoms): 90 to 210 s each on 16 vCPUs (AMD EPYC).", "single points in RPBE in VASP, with Bader charges by critic2, and RPBE's levels on the fine mesh, 5 runs (107 to 109 atoms): 2,336 to 5,274 s each on 32 vCPUs (AMD EPYC, Intel Xeon).", "a r²SCAN single point in VASP, on the coarse mesh, 5 runs (107 to 109 atoms): 3,365 to 7,617 s each on 16 vCPUs (AMD EPYC, Intel Xeon).", "a PBEsol single point in VASP, on the coarse mesh, 5 runs (107 to 109 atoms): 1,786 to 2,608 s each on 16 vCPUs (AMD EPYC, Intel Xeon).", "a search for forms and paths with the learned potential PET-OMat-S 1.0, which only proposes structures (109 atoms): 663 s on 8 vCPUs (AMD EPYC).", "a search for forms and paths with the learned potential PET-MAD-S 1.6, which only proposes structures (109 atoms): 826 s on 8 vCPUs (AMD EPYC).", "the choice of the next runs, with any further paths from the learned potential PET-OMat-S 1.0, 3 runs: 1 to 3 s each on 4 vCPUs (AMD EPYC, Intel Xeon).", "a RPBE single point in VASP, to screen a proposed structure, 8 runs (108 to 109 atoms): 1,142 to 3,568 s each on 16 vCPUs (AMD EPYC, Intel Xeon).", "a RPBE relaxation in VASP, with the guest's force constants, 2 runs (108 to 109 atoms): 3,260 to 3,476 s each on 32 vCPUs (AMD EPYC).", "a RPBE search for a saddle in VASP, with the guest's force constants and a descent to its ends (109 atoms): 6,784 s on 32 vCPUs (AMD EPYC).", "a search for single sites' forms with the learned potential PET-MAD-S 1.6, which only proposes structures (107 atoms): 148 s on 4 vCPUs (AMD EPYC).", "a search for single sites' forms with the learned potential PET-OMat-S 1.0, which only proposes structures (107 atoms): 85 s on 4 vCPUs (AMD EPYC).", "a RPBE relaxation in VASP (107 atoms): 1,691 s on 32 vCPUs (AMD EPYC).", "a search for the guest's forms at a vacancy with the learned potential PET-OMat-S 1.0, which only proposes structures (108 atoms): 182 s on 8 vCPUs (AMD EPYC).", "a search for the guest's forms at a vacancy with the learned potential PET-MAD-S 1.6, which only proposes structures (108 atoms): 238 s on 8 vCPUs (AMD EPYC)."]}